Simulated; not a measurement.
{"formula": "HgSnPo", "space_group": "P4/nmm", "property": "orbital make-up of the electronic states", "method": {"name": "r²SCAN+rVV10, with Löwdin's projections of the states", "program": "our DFT code", "known_error": "In our tests on 61 crystals, our DFT code and VASP agreed within 0.05 eV on a centre and 1 point on a share nine times in ten, but another choice of orbitals often changes a share by 10 to 60% of itself, and typically moves a centre by 0.1 eV, or by 0.3 for an early metal's d and 0.7 for a metal's p."}, "notes": ["Our DFT code projects the states on free atoms' orbitals, made orthogonal by Löwdin's method, and our own script averages over energy, so counts and shares are approximate.", "A shell's centre is the mean energy of the middle 80% of its filled states, over all its element's atoms, and its marks are the means around their 10% and 90% points. Its count includes its share of the bonds, so a formally empty shell has one too.", "Energies are from the Fermi level, and states are counted down to −17 eV. A shell may have gaps between its marks, so its centre is a mean and needn't be a level. Weight in a distant band can pull a mark far out, and the centre too.", "Densities of states are of both spins, and are converged to about 5%, except beside narrow peaks and in dips. Those at the Fermi level are averaged over about 0.1 eV, so beside a steep edge they take in its tail.", "These states are calculated without spin–orbit coupling, which would split Hg 5d, Po 6p and Sn 5p.", "The remaining notes are on the crystal's structure and ground state.", "Nearly all the compounds of Po from which the hull is built are copies of like elements' compounds, so a missing competing phase is likelier than usual."], "caution": "Some of these results are doubtful; see the notes after them.", "values": {"filled_shells": {"Hg 5d": {"electrons_per_atom": 10.0, "centre_eV": -6.66, "lower_mark_eV": -7.2, "upper_mark_eV": -6.3}, "Sn 5s": {"electrons_per_atom": 1.9, "centre_eV": -6.66, "lower_mark_eV": -8.7, "upper_mark_eV": -1.5}, "Sn 5p": {"electrons_per_atom": 2.1, "centre_eV": -3.3, "lower_mark_eV": -9.6, "upper_mark_eV": -1.2}, "Po 6p": {"electrons_per_atom": 4.2, "centre_eV": -2.81, "lower_mark_eV": -6.7, "upper_mark_eV": -0.9}}, "states_at_the_fermi_level_per_eV_per_atom": 0.099, "mean_states_per_eV_per_atom_in_ranges_from_the_fermi_level": {"−1.5 to 0 eV": 0.42, "−0.3 to 0 eV": 0.071, "0 to 0.3 eV": 0.13, "0 to 1.5 eV": 0.39}, "shares_at_the_fermi_level_percent": {"Sn 5p": 32, "Po 6p": 8, "Sn 5s": 1, "Hg 5d": 1, "the rest": 58}, "states_at_the_fermi_level_per_eV_per_atom_of_its_element": {"Hg 5d": 0.003, "Sn 5s": 0.004, "Sn 5p": 0.093, "Po 6p": 0.024}}, "structure": {"origin_choice": 2, "cell": {"a": 4.586, "c": 8.896}, "sites": [["Hg", "2a", 0.75, 0.25, 0], ["Sn", "2c", 0.25, 0.25, 0.3232], ["Po", "2c", 0.25, 0.25, 0.6632]], "relaxed_in": "r²SCAN+rVV10", "starting_structure": "a guess, made by putting other elements into another crystal's structure, with its cell estimated from like compounds, by learned potentials and a fit to DFT's volumes"}, "ground_state": {"method": "r²SCAN+rVV10", "program": "our DFT code", "energy_above_hull_meV_per_atom": 40, "magnetic_order": "none"}, "notes_on_the_results": {"notes": ["Within 1.5 eV of the Fermi level the density of states, per eV and atom and averaged over about 0.1 eV, is highest (0.75) at the lower end of that range. Within 1.5 eV of the Fermi level it is lowest (0.069) at −0.20 eV.", "The rest of the states lies in shells that aren't named, such as most elements' outer s, or in no orbital, as between the atoms. At the Fermi level it is so large that the named shells are a poor description. Most metals' empty p shells aren't projected on, so their neighbours' counts and shares take in part of that weight.", "The remaining notes are on the crystal's structure and ground state.", "The crystal's relaxation began in space group C2/m with 6 atoms in the primitive cell, and ended within 0.03 Å of the higher symmetry of space group P4/nmm.", "Spin–orbit coupling takes the ground state's density of states at the Fermi level from 0.10 to 0.13 per eV per atom."]}, "run_times": {"this_property": ["Our DFT code, r²SCAN+rVV10 single point with density of states (6 atoms, 256 k-points, 1,568-point k-mesh for the density of states): 38 s on 16 vCPUs (Intel Xeon)."]}}